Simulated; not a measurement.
{"formula": "MnNi12In3", "space_group": "P4/mmm", "property": "Bader charges", "method": {"name": "r²SCAN, with Bader's analysis of the density", "program": "our DFT code", "known_error": "In our tests on over 100 crystals, our DFT code's and VASP's mean charges of an element differed by 0.01 e in the median, and by about 0.3 e at most, in perchlorates, where our DFT code's match a calculation with all the electrons."}, "notes": ["A Bader charge is not an oxidation state: in a salt it's usually smaller, and in an alloy it also counts how the atoms share the space.", "Our own script averages the atoms' charges, and gives any maximum of the density on a bond between two like atoms of a non-metal or metalloid to those atoms.", "Electrons between the atoms, as in an electride, count as an atom's unless the density has a maximum there.", "The remaining notes are on the crystal's structure and ground state.", "r²SCAN can give a metal moments that are too large, or that the real one lacks, and can choose the wrong order."], "values": {"mean_charges_e": {"Mn": 0.68, "Ni": -0.19, "In": 0.54}, "mean_basin_volumes_Å3": {"Mn": 10.2, "Ni": 12.0, "In": 14.0}}, "structure": {"cell": {"a": 3.668, "c": 14.62}, "sites": [["Mn", "1a", 0, 0, 0], ["Ni", "1c", 0.5, 0.5, 0], ["Ni", "1d", 0.5, 0.5, 0.5], ["Ni", "2h", 0.5, 0.5, 0.2455], ["Ni", "4i", 0, 0.5, 0.1157], ["Ni", "4i", 0, 0.5, 0.372], ["In", "1b", 0, 0, 0.5], ["In", "2g", 0, 0, 0.244]], "relaxed_in": "r²SCAN", "starting_structure": "a guess, made by putting other elements into a known structure and scaling its cell"}, "ground_state": {"method": "r²SCAN", "program": "our DFT code", "energy_above_hull_meV_per_atom": 61, "magnetic_order": "ferromagnetic"}, "run_times": {"this_property": ["Our DFT code, r²SCAN single point with Bader charges (16 atoms, 1,296 k-points, spin-polarised): 4.1 min on 16 vCPUs (Intel Xeon)."]}}